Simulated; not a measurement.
{"formula": "Ca(OH)At", "space_group": "C2/m", "property": "band gap", "method": {"name": "HSE06, without phonons or spin–orbit coupling, but for the values that name the coupling", "program": "dft", "known_error": "We have no test against measurement on compounds of Po or At, and in our tests on 56 of Tl, Pb or Bi, HSE06 without spin–orbit coupling missed the measured gap by 0.5 eV on average, and was usually too wide."}, "notes": ["The change that spin–orbit coupling makes to the gap is from HSE06 made self-consistent with it.", "In our tests on 16 gaps under 4 eV, HSE06 with the coupling was 0.2 eV narrower than measured on average, and it can be 1 eV narrower in an ionic crystal.", "Coordinates of k are in the reciprocal axes of the conventional cell.", "The remaining notes are on the crystal's structure and ground state.", "Nearly all the compounds of At from which the hull is built are copies of like elements' compounds, so a missing competing phase is likelier than usual.", "Spin–orbit coupling, left out unless a result names it, is strong in At. In our r²SCAN tests it raised four astatides' formation energies by 0.2 eV per At atom, lowered KAtF₄'s by as much, and narrowed the astatides' gaps by up to 0.9 eV."], "values": {"band_gap_eV": 3.44, "gap_type": "indirect", "valence_top_at": "zone-boundary point k = (1, 0, 0)", "conduction_bottom_at": "Γ", "least_direct_gap_eV": 3.65, "least_direct_gap_at": "Γ", "band_gap_with_spin_orbit_eV": 2.85, "least_direct_gap_with_spin_orbit_eV": 2.97}, "structure": {"cell": {"a": 12.443, "b": 4.195, "c": 7.249, "beta": 108.97}, "sites": [["Ca", "4i", 0.212, 0, 0.2911], ["O", "4i", 0.3323, 0, 0.6119], ["H", "4i", 0.4127, 0, 0.629], ["At", "4i", 0.0976, 0, 0.8067]], "relaxed_in": "r²SCAN", "starting_structure": "a guess, made by putting other elements into another crystal's structure, with its cell estimated from like compounds, by learned potentials and a fit to DFT's volumes"}, "ground_state": {"method": "r²SCAN", "program": "dft", "energy_above_hull_meV_per_atom": 0, "band_gap_eV": 3.18, "band_gap_with_spin_orbit_eV": 2.66, "magnetic_order": "none"}, "run_times": {"this_property": ["HSE06 single point with band energies, 2 runs (8 atoms, bands at 2 k-points): 12 s (30 k-points) and 15 s (36 k-points) on 16 vCPUs (Intel Xeon).", "HSE06+SOC single point with band energies (8 atoms, 30 k-points, bands at 2 k-points): 3.3 min on 16 vCPUs (Intel Xeon).", "Together these used 59 vCPU-minutes."]}}